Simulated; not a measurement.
{"subject": "Diffusion of H as an interstitial along the Σ5 (210)[001] symmetric tilt boundary of NiSi2 (fluorite)", "series": ["Interstitials diffusing along the Σ5 (210)[001] symmetric tilt boundary of NiSi2 (fluorite), in which the moving element changes", "Diffusion of H as an interstitial along grain boundaries of NiSi2 (fluorite), in which the boundary changes"], "method": "Plane-wave PAW r²SCAN, at a cutoff of 510 eV, with no spin–orbit coupling, zero-point energy, tunnelling or entropy. The periodic cell has 252 sites and one defect, 10.8 Å from its images. Its size is fixed, as are the atoms at its second boundary, 12.9 Å away. The perfect crystal's cell has 96 sites, and meshes that are about as dense. A learned potential proposed the defect's forms and the hops between them, some of several atoms at once, within about 4.5 Å of the boundary. An optimiser of ours then relaxed on r²SCAN's forces the forms that might be lowest, and the forms and saddles of the lowest routes, aiming at 0.03 eV/Å, on 3 k-points and with a Gaussian smearing of 0.25 eV. Those runs had no spin. For some lesser hop it found only a path that stays under the route's top, and no saddle. Hops in which atoms pass from site to site in a ring round the cell, or that take an antisite about half its width from the rest of the defect, were left out. Each relaxed hop was traced from end to end, in steps that move no atom by more than about 0.7 Å, so a short one may have no points but its ends and its top. No frequencies were calculated. Each energy is a single point on 19 k-points, with a search for lower electronic states, extrapolated from a smearing of 0.15 eV. There the program solves a few k-points and interpolates to the rest, and the search's trials take a coarser mesh. The other methods are such single points on r²SCAN's deciding structures, on 19 k-points, scaled to their own volume of NiSi2: PBEsol (480 eV, lengths × 1.0007) and RPBE (480 eV, lengths × 1.0174). Lengths, charges and moments are r²SCAN's. A route is a chain of hops that carries H on without end, at least partly along the named direction, and its migration barrier is its highest point over that defect's lowest form. Each migration barrier counts from the lowest state in its own cell, so where the boundary binds the mover it can have a higher one than the crystal and still carry more.", "known_errors": "In random cases without a gap, a second search, twice as hard and on another potential, changed the easiest direction's value by 0.03 eV on average (2% of the mean value), and by over 0.1 eV in 4 of 32, and the other direction's by 0.02 eV on average (1% of the mean value), and by over 0.1 eV in 3 of 32. In tests, mostly of metals' grain boundaries, a new search in a cell of about twice the area changed the easiest direction's value by 0.15 eV on average (8% of the mean value), and by over 0.1 eV in 7 of 12, and the other direction's by 0.13 eV on average (6% of the mean value), and by over 0.1 eV in 3 of 11. One ordered boundary or interface at 0 K isn't a real one, which is more disordered and has many routes. ", "lab_check": "Too few measurements could be compared to pass or fail our migration barriers in conducting compounds. The mean error of r²SCAN was 1.56 eV for 3 loosely measured activation energies of guests in films of TiN (205% of their size, with all of ours too high). Such measurements disagree widely, and a film may have open gaps between its grains.", "clean_boundary": {"method": "r²SCAN", "crystal": "fluorite", "sigma": 5, "disorientation_deg": 36.87, "energy_J_m2": 0.953, "excess_volume_A": 0.22, "roomiest_hole_radius_A": 2.45, "roomiest_hole_radius_in_the_bulk_A": 2.33, "repeat_in_coincidence_cells": 2, "found_by": "A search of 6,243 trials on interatomic potentials, ranked by the learned PET-MAD, varied the grains' slide, the boundary's number of atoms and its repeat, at the crystal's composition. r²SCAN relaxed the lowest candidates, and this is the lowest of those that ended soundly, or the simplest that ties with it. Another form lies within 3% of its energy.", "parted_faces": "That work of separation is to the faces that its cut leaves. "}, "in_the_perfect_crystal": [{"defect": "H as an interstitial", "searched": {"PET-MAD": {"starts": 23, "forms": 2, "paths": 21}, "r²SCAN": {"forms": 2, "paths": 2, "further_tops_looked_at": 3}}, "forms": [{"form": "A", "H": {"neighbours_A": {"Si": [1.77]}, "next_atom_beyond_those_A": 2.24, "Voronoi_volume_A3": 9.3, "Bader_charge_e": -0.55}, "over_the_lowest_form_eV": {"r²SCAN": 0.0}}, {"form": "B", "H": {"neighbours_A": {"Ni": [1.57], "Si": [1.64, 1.64]}, "next_atom_beyond_those_A": 2.31, "Voronoi_volume_A3": 9.8, "Bader_charge_e": -0.72}, "over_the_lowest_form_eV": {"r²SCAN": 0.21}}], "main_hops": [{"hop": 1, "between_forms": ["B", "B"], "atoms_that_move_A": [["H", 2.16]], "H_at_the_top": {"neighbours_A": {"Ni": [1.48], "Si": [1.91, 1.96, 2.1, 2.15]}, "next_atom_beyond_those_A": 2.81, "Voronoi_volume_A3": 9.0, "Bader_charge_e": -0.34}, "top_over_its_two_ends_eV": {"r²SCAN": [0.02, 0.02]}, "top_over_the_lowest_form_eV": {"r²SCAN": 0.23}}, {"hop": 2, "between_forms": ["B", "B"], "atoms_that_move_A": [["H", 0.73]], "H_at_the_top": {"neighbours_A": {"Si": [1.62, 1.62], "Ni": [1.86, 1.86]}, "next_atom_beyond_those_A": 3.01, "Voronoi_volume_A3": 9.7, "Bader_charge_e": -0.67}, "top_over_its_two_ends_eV": {"r²SCAN": [0.06, 0.06]}, "top_over_the_lowest_form_eV": {"r²SCAN": 0.28}}], "lowest_route_in_any_direction": {"hops_in_a_repeat": 3, "repeat_A": 3.8, "highest_hop": 2, "migration_barrier_eV": {"r²SCAN": 0.28, "PBEsol": 0.41, "RPBE": 0.18}}}], "at_the_boundary": [{"defect": "H as an interstitial", "searched": {"PET-MAD": {"starts": 201, "forms": 97, "paths": 397}, "r²SCAN": {"forms": 17, "paths": 13, "further_tops_looked_at": 27}}, "forms": [{"form": "A", "H": {"height_A": 1.34, "neighbours_A": {"Ni": [1.61], "Si": [1.63]}, "next_atom_beyond_those_A": 2.48, "Voronoi_volume_A3": 11.1, "Bader_charge_e": -0.55}, "over_the_lowest_form_eV": {"r²SCAN": 0.0}}, {"form": "B", "H": {"height_A": 1.19, "neighbours_A": {"Si": [1.61], "Ni": [1.63]}, "next_atom_beyond_those_A": 2.56, "Voronoi_volume_A3": 11.3, "Bader_charge_e": -0.56}, "over_the_lowest_form_eV": {"r²SCAN": 0.08}}, {"form": "C", "H": {"height_A": 0.27, "neighbours_A": {"Ni": [1.54], "Si": [1.79, 1.97]}, "next_atom_beyond_those_A": 2.43, "Voronoi_volume_A3": 11.2, "Bader_charge_e": -0.39}, "over_the_lowest_form_eV": {"r²SCAN": 0.15}}, {"form": "D", "H": {"height_A": 1.05, "neighbours_A": {"Ni": [1.63], "Si": [1.78, 1.79]}, "next_atom_beyond_those_A": 2.55, "Voronoi_volume_A3": 11.1, "Bader_charge_e": -0.51}, "over_the_lowest_form_eV": {"r²SCAN": 0.32}}, {"form": "E", "H": {"height_A": 0.77, "neighbours_A": {"Si": [1.59], "Ni": [1.74]}, "next_atom_beyond_those_A": 2.42, "Voronoi_volume_A3": 11.9, "Bader_charge_e": -0.55}, "over_the_lowest_form_eV": {"r²SCAN": 0.34}}, {"form": "F", "H": {"height_A": 0.54, "neighbours_A": {"Si": [1.66], "Ni": [1.67]}, "next_atom_beyond_those_A": 2.19, "Voronoi_volume_A3": 11.0, "Bader_charge_e": -0.49}, "over_the_lowest_form_eV": {"r²SCAN": 0.41}}, {"form": "G", "H": {"height_A": 0.17, "neighbours_A": {"Ni": [1.6], "Si": [1.73]}, "next_atom_beyond_those_A": 2.0, "Voronoi_volume_A3": 11.4, "Bader_charge_e": -0.44}, "over_the_lowest_form_eV": {"r²SCAN": 0.47}}, {"form": "H", "H": {"height_A": 0.13, "neighbours_A": {"Si": [1.54]}, "next_atom_beyond_those_A": 2.31, "Voronoi_volume_A3": 10.6, "Bader_charge_e": -0.66}, "over_the_lowest_form_eV": {"r²SCAN": 0.56}}, {"form": "I", "H": {"height_A": 1.26, "neighbours_A": {"Si": [1.58], "Ni": [1.66]}, "next_atom_beyond_those_A": 2.29, "Voronoi_volume_A3": 11.7, "Bader_charge_e": -0.58}, "over_the_lowest_form_eV": {"r²SCAN": 0.63}}, {"form": "J", "H": {"height_A": 0.77, "neighbours_A": {"Ni": [1.64], "Si": [1.7, 1.72]}, "next_atom_beyond_those_A": 2.64, "Voronoi_volume_A3": 11.0, "Bader_charge_e": -0.61}, "over_the_lowest_form_eV": {"r²SCAN": 1.09}}], "main_hops": [{"hop": 1, "between_forms": ["B", "F"], "atoms_that_move_A": [["H", 1.12]], "H_at_the_top": {"height_A": 0.77, "neighbours_A": {"Si": [1.57]}, "next_atom_beyond_those_A": 1.98, "Voronoi_volume_A3": 11.3, "Bader_charge_e": -0.58}, "top_over_its_two_ends_eV": {"r²SCAN": [0.35, 0.02]}, "top_over_the_lowest_form_eV": {"r²SCAN": 0.43}}, {"hop": 2, "between_forms": ["F", "E"], "atoms_that_move_A": [["H", 1.23]], "H_at_the_top": {"height_A": 0.78, "neighbours_A": {"Ni": [1.64], "Si": [1.9, 1.92]}, "next_atom_beyond_those_A": 2.49, "Voronoi_volume_A3": 11.0, "Bader_charge_e": -0.35}, "top_over_its_two_ends_eV": {"r²SCAN": [0.08, 0.14]}, "top_over_the_lowest_form_eV": {"r²SCAN": 0.48}}, {"hop": 3, "between_forms": ["A", "C"], "atoms_that_move_A": [["H", 3.04]], "H_at_the_top": {"height_A": 0.01, "neighbours_A": {"Ni": [1.59, 1.87], "Si": [1.75, 1.86]}, "next_atom_beyond_those_A": 2.78, "Voronoi_volume_A3": 9.1, "Bader_charge_e": -0.44}, "top_over_its_two_ends_eV": {"r²SCAN": [0.87, 0.73]}, "top_over_the_lowest_form_eV": {"r²SCAN": 0.87}}, {"hop": 4, "between_forms": ["I", "F"], "atoms_that_move_A": [["H", 2.46]], "H_at_the_top": {"height_A": 1.37, "neighbours_A": {"Ni": [1.57], "Si": [1.77]}, "next_atom_beyond_those_A": 2.07, "Voronoi_volume_A3": 10.0, "Bader_charge_e": -0.41}, "top_over_its_two_ends_eV": {"r²SCAN": [0.28, 0.51]}, "top_over_the_lowest_form_eV": {"r²SCAN": 0.92}}, {"hop": 5, "between_forms": ["H", "G"], "atoms_that_move_A": [["H", 1.78]], "H_at_the_top": {"height_A": 0.14, "neighbours_A": {"Si": [1.56]}, "next_atom_beyond_those_A": 2.07, "Voronoi_volume_A3": 11.5, "Bader_charge_e": -0.64}, "top_over_its_two_ends_eV": {"r²SCAN": [0.38, 0.47]}, "top_over_the_lowest_form_eV": {"r²SCAN": 0.95}}, {"hop": 6, "between_forms": ["D", "I"], "atoms_that_move_A": [["H", 3.27]], "H_at_the_top": {"height_A": 0.23, "neighbours_A": {"Si": [1.57, 1.61]}, "next_atom_beyond_those_A": 2.3, "Voronoi_volume_A3": 11.8, "Bader_charge_e": -0.82}, "top_over_its_two_ends_eV": {"r²SCAN": [0.73, 0.42]}, "top_over_the_lowest_form_eV": {"r²SCAN": 1.05}}, {"hop": 7, "between_forms": ["J", "E"], "atoms_that_move_A": [["H", 1.45]], "H_at_the_top": {"height_A": 0.72, "neighbours_A": {"Si": [1.65, 1.71], "Ni": [1.89]}, "next_atom_beyond_those_A": 2.44, "Voronoi_volume_A3": 11.4, "Bader_charge_e": -0.62}, "top_over_its_two_ends_eV": {"r²SCAN": [0.02, 0.77]}, "top_over_the_lowest_form_eV": {"r²SCAN": 1.11}}, {"hop": 8, "between_forms": ["J", "B"], "atoms_that_move_A": [["H", 3.15]], "H_at_the_top": {"height_A": 0.08, "neighbours_A": {"Ni": [1.57], "Si": [1.7, 1.72]}, "next_atom_beyond_those_A": 2.15, "Voronoi_volume_A3": 9.9, "Bader_charge_e": -0.56}, "top_over_its_two_ends_eV": {"r²SCAN": [0.12, 1.13]}, "top_over_the_lowest_form_eV": {"r²SCAN": 1.21}}], "lowest_route_along_[001]": {"hops_in_a_repeat": 11, "repeat_A": {"[001]": 10.77, "[1-20]": 0.0}, "highest_hop": 6, "migration_barrier_eV": {"r²SCAN": 1.05, "PBEsol": 1.03, "RPBE": 0.96}}, "lowest_route_along_[1-20]": {"hops_in_a_repeat": 4, "repeat_A": {"[001]": 2.69, "[1-20]": 6.02}, "highest_hop": 8, "migration_barrier_eV": {"r²SCAN": 1.21, "PBEsol": 1.11, "RPBE": 1.05}}}], "result": {"in the perfect crystal": {"migration_barrier_eV": {"r²SCAN": 0.28, "PBEsol": 0.41, "RPBE": 0.18}}, "along [001]": {"migration_barrier_eV": {"r²SCAN": 1.05, "PBEsol": 1.03, "RPBE": 0.96}}, "along [1-20]": {"migration_barrier_eV": {"r²SCAN": 1.21, "PBEsol": 1.11, "RPBE": 1.05}}, "segregation_energy_eV_negative_if_bound": {"r²SCAN": -1.38, "PBEsol": -1.15, "RPBE": -1.22}, "easiest_top_over_the_lowest_state_in_the_perfect_crystal_eV": {"r²SCAN": -0.33, "PBEsol": -0.12, "RPBE": -0.27}, "easiest_direction_less_the_perfect_crystal_eV": {"r²SCAN": 0.78, "PBEsol": 0.62, "RPBE": 0.78}, "agreement": "The methods agree on the sign. In r²SCAN, PBEsol and RPBE the migration barrier is higher along the boundary. They span 0.16 eV, or 21% of the largest.", "with_the_segregation_energy_counted": {"about": "That difference plus the segregation energy is the change in the activation energy of the flux that this defect carries, while it's dilute and in equilibrium with the perfect crystal. A strongly bound one soon fills its sites, and then gains less. Another defect may carry more.", "easiest_direction_less_the_perfect_crystal_eV": {"r²SCAN": -0.61, "PBEsol": -0.53, "RPBE": -0.44}, "agreement": "The methods agree on the sign. In r²SCAN, PBEsol and RPBE that flux has a lower activation energy along the boundary. They span 0.17 eV, or 28% of the largest."}, "log10_rates": {"about": "The common logarithm of (kT/h) exp(−E/kT), per second, with that migration barrier as E. The prefactor is assumed, and entropies and correlation are left out, so it may be off by a few powers of ten. It's for a defect that is already there.", "at_100_C": {"easiest direction": {"r²SCAN": -1.3, "PBEsol": -1.0, "RPBE": -0.1, "spread": 1.2}, "perfect crystal": {"r²SCAN": 9.1, "PBEsol": 7.4, "RPBE": 10.5, "spread": 3.1}}, "at_400_C": {"easiest direction": {"r²SCAN": 5.3, "PBEsol": 5.4, "RPBE": 6.0, "spread": 0.7}, "perfect crystal": {"r²SCAN": 11.1, "PBEsol": 10.1, "RPBE": 11.8, "spread": 1.7}}}}, "structures": {"of": "H as an interstitial, at the boundary, relaxed in r²SCAN", "cell_A": [[10.7722, 0.0, 0.0], [5.3861, 12.0437, 0.0], [0.0, 0.0, 25.7388]], "boundary_at_z_A": 12.87, "symbols": "Ni Si Si Si Si Ni Si Si Si Ni Ni Ni Si Si Si Si Ni Ni Si Si Si Ni Si Si Si Si Ni Si Si Si Ni Ni Ni Si Si Si Si Ni Ni Si Si Si Si Si Si Si Ni Ni Si Si Si Si Ni Ni Si Si Si Si Ni Ni Si Si Si Si Ni Ni Si Si Si Si Ni Ni Si Si Si Si Ni Ni Si Si Si Si Ni Ni Si Si Si Si Ni Ni Si Si Si Ni Si Si Si Si Ni Si Si Si Ni Ni Ni Si Si Si Si Ni Ni Si Si Si Si Ni Ni Si Si Si Si Ni Ni Si Si Si Si Ni Ni Si Si Si Si Ni Ni Si Si Si Si Ni Ni Si Si Si Si Ni Ni Si Si Si Si Ni Ni Si Si Si Si Ni Ni Si Si Si Si Ni Ni Si Si Si Si Ni Ni Si Si Si Si Ni Ni Si Si Si Si Ni Ni Si Si Si Si Ni Ni Si Si Si Si Ni Ni Si Si Si Ni Si Si Si Si Ni Si Si Si Ni Ni Ni Si Si Si Si Ni Ni Si Si Si Si Ni Ni Si Si Si Si Ni Ni Si Si Si Si Ni Ni Si Si Si Si Ni Ni Si Si Si Si Ni Ni Si Si Si Si Ni Ni H", "lowest_form_A": [[2.7, 5.97, 0.09], [1.38, 4.05, 0.1], [4.01, 4.06, 0.12], [-1.51, 4.12, 0.16], [4.1, 9.95, 0.28], [7.93, 6.08, 0.41], [1.2, 1.73, 1.26], [6.46, 7.84, 1.29], [1.62, 7.74, 1.3], [4.0, 7.81, 1.36], [-0.06, 3.63, 1.92], [2.58, 9.78, 1.99], [3.99, 5.5, 23.76], [6.82, 5.53, 23.78], [1.36, 5.6, 23.8], [-1.44, 5.64, 23.81], [2.78, 9.78, 24.13], [-0.1, 3.77, 24.14], [6.92, 7.82, 24.72], [3.88, 7.79, 24.83], [2.76, 2.06, 25.24], [10.78, 11.99, 0.09], [9.46, 10.07, 0.1], [12.09, 10.08, 0.12], [6.57, 10.14, 0.16], [12.18, 15.97, 0.28], [16.01, 12.1, 0.41], [9.27, 7.75, 1.26], [14.54, 13.86, 1.29], [9.7, 13.76, 1.3], [12.08, 13.83, 1.36], [8.02, 9.65, 1.92], [10.65, 15.8, 1.99], [12.07, 11.52, 23.76], [14.9, 11.56, 23.78], [9.44, 11.62, 23.8], [6.64, 11.66, 23.81], [10.86, 15.8, 24.13], [7.97, 9.79, 24.14], [15.0, 13.84, 24.72], [11.96, 13.81, 24.83], [10.84, 8.08, 25.24], [3.98, 5.64, 2.29], [1.36, 5.44, 2.31], [-1.4, 5.47, 2.36], [6.72, 5.47, 2.42], [0.0, 7.23, 3.01], [5.46, 7.24, 3.22], [4.02, 9.02, 3.6], [1.34, 3.01, 3.65], [4.01, 3.03, 3.69], [-1.32, 3.02, 3.73], [2.65, 4.87, 4.14], [5.41, 10.86, 4.2], [1.33, 6.63, 4.83], [-1.31, 6.61, 4.83], [4.03, 6.6, 4.87], [6.77, 6.6, 4.9], [2.68, 8.4, 5.48], [0.06, 2.38, 5.5], [4.02, 4.22, 5.98], [4.05, 10.21, 6.0], [1.37, 4.22, 6.0], [-1.32, 4.2, 6.0], [0.02, 5.99, 6.64], [5.38, 5.96, 6.67], [6.74, 7.75, 7.25], [1.37, 1.75, 7.27], [4.04, 7.77, 7.27], [1.37, 7.78, 7.28], [5.41, 9.6, 7.76], [2.7, 3.6, 7.77], [-1.32, 5.36, 8.43], [1.35, 5.38, 8.43], [6.73, 5.31, 8.46], [4.08, 5.34, 8.5], [0.0, 1.11, 9.04], [2.72, 7.13, 9.07], [6.76, 8.94, 9.54], [1.33, 2.98, 9.56], [4.08, 8.95, 9.64], [1.37, 8.97, 9.59], [0.01, 4.79, 10.25], [5.42, 4.71, 10.26], [1.41, 6.56, 10.9], [-1.43, 6.54, 10.94], [4.03, 6.44, 10.93], [6.82, 6.4, 10.95], [2.59, 2.26, 11.26], [5.48, 8.27, 11.27], [-1.52, 4.22, 11.85], [1.5, 4.25, 11.96], [2.65, 9.97, 12.39], [2.7, 6.06, 12.95], [4.02, 7.98, 12.98], [1.41, 7.96, 13.0], [6.9, 7.94, 13.03], [1.28, 2.09, 13.15], [-2.53, 5.95, 13.23], [4.2, 10.31, 14.14], [-1.07, 4.2, 14.16], [3.77, 4.31, 14.17], [1.38, 4.24, 14.23], [5.45, 8.42, 14.79], [2.8, 2.27, 14.87], [1.41, 6.4, 15.16], [4.03, 6.6, 15.18], [6.79, 6.57, 15.22], [-1.34, 6.57, 15.28], [5.39, 4.82, 15.88], [-0.07, 4.81, 16.09], [1.36, 3.03, 16.47], [4.05, 9.04, 16.52], [1.38, 9.01, 16.55], [6.71, 9.03, 16.61], [2.73, 7.18, 17.01], [-0.02, 1.18, 17.07], [4.06, 5.42, 17.7], [6.7, 5.44, 17.71], [1.36, 5.44, 17.74], [-1.38, 5.44, 17.78], [2.71, 3.64, 18.35], [5.33, 9.66, 18.38], [1.36, 7.83, 18.85], [1.34, 1.84, 18.87], [4.01, 7.82, 18.87], [6.71, 7.84, 18.88], [5.37, 6.05, 19.51], [0.0, 6.08, 19.54], [-1.36, 4.29, 20.12], [4.01, 10.29, 20.14], [1.35, 4.27, 20.15], [4.02, 4.25, 20.16], [-0.02, 2.45, 20.63], [2.68, 8.44, 20.64], [6.71, 6.68, 21.3], [4.03, 6.66, 21.31], [-1.34, 6.72, 21.33], [1.31, 6.7, 21.37], [5.38, 10.95, 21.9], [2.68, 4.9, 21.95], [-1.38, 3.1, 22.41], [4.05, 9.08, 22.43], [1.31, 3.09, 22.51], [4.04, 3.05, 22.51], [5.38, 7.29, 23.11], [-0.04, 7.33, 23.14], [12.06, 11.66, 2.29], [9.44, 11.47, 2.3], [6.68, 11.49, 2.36], [14.8, 11.5, 2.42], [8.09, 13.25, 3.01], [13.54, 13.26, 3.22], [12.1, 15.04, 3.6], [9.42, 9.03, 3.65], [12.09, 9.05, 3.69], [6.76, 9.04, 3.74], [10.73, 10.89, 4.14], [13.49, 16.88, 4.2], [9.41, 12.65, 4.83], [6.77, 12.63, 4.84], [12.11, 12.62, 4.87], [14.84, 12.62, 4.9], [10.76, 14.43, 5.49], [8.14, 8.4, 5.5], [12.1, 10.24, 5.98], [12.13, 16.23, 5.99], [9.45, 10.24, 5.99], [6.75, 10.22, 6.01], [8.1, 12.01, 6.64], [13.46, 11.98, 6.67], [14.83, 13.77, 7.25], [9.45, 7.77, 7.26], [12.12, 13.79, 7.28], [9.44, 13.81, 7.29], [13.49, 15.6, 7.75], [10.78, 9.61, 7.76], [6.76, 11.38, 8.44], [9.43, 11.39, 8.45], [14.8, 11.35, 8.47], [12.14, 11.37, 8.5], [8.08, 7.1, 9.04], [10.78, 13.16, 9.09], [14.84, 14.98, 9.54], [9.38, 8.96, 9.52], [12.16, 14.98, 9.64], [9.42, 15.02, 9.64], [8.09, 10.76, 10.26], [13.49, 10.73, 10.27], [9.48, 12.58, 10.9], [6.65, 12.53, 10.91], [12.11, 12.48, 10.94], [14.9, 12.42, 10.94], [10.7, 8.35, 11.26], [13.58, 14.3, 11.26], [6.48, 10.26, 11.85], [9.45, 10.36, 12.06], [10.7, 16.01, 12.38], [10.77, 12.15, 13.06], [12.1, 14.04, 12.97], [9.44, 14.03, 12.99], [14.97, 13.96, 13.03], [9.33, 8.11, 13.15], [5.52, 12.01, 13.3], [12.27, 16.34, 14.13], [7.01, 10.23, 14.15], [11.86, 10.33, 14.18], [9.48, 10.26, 14.27], [13.53, 14.45, 14.79], [10.89, 8.28, 14.84], [9.48, 12.44, 15.19], [12.1, 12.63, 15.18], [14.86, 12.6, 15.23], [6.75, 12.59, 15.3], [13.46, 10.84, 15.89], [8.0, 10.83, 16.1], [9.45, 9.05, 16.46], [12.13, 15.06, 16.52], [9.46, 15.04, 16.56], [14.79, 15.05, 16.61], [10.82, 13.2, 17.02], [8.06, 7.2, 17.06], [12.14, 11.44, 17.7], [14.78, 11.46, 17.71], [9.44, 11.46, 17.75], [6.7, 11.47, 17.78], [10.78, 9.66, 18.35], [13.41, 15.68, 18.37], [9.44, 13.85, 18.86], [9.42, 7.86, 18.86], [12.09, 13.84, 18.88], [14.79, 13.86, 18.88], [13.45, 12.07, 19.51], [8.08, 12.1, 19.54], [6.72, 10.31, 20.12], [12.09, 16.31, 20.14], [9.43, 10.29, 20.14], [12.1, 10.27, 20.16], [8.06, 8.47, 20.62], [10.76, 14.47, 20.65], [14.79, 12.7, 21.3], [12.11, 12.69, 21.31], [6.74, 12.74, 21.33], [9.39, 12.72, 21.37], [13.46, 16.97, 21.9], [10.76, 10.92, 21.95], [6.7, 9.12, 22.41], [12.13, 15.1, 22.43], [9.39, 9.11, 22.51], [12.12, 9.07, 22.51], [13.46, 13.31, 23.11], [8.04, 13.35, 23.14], [0.15, 9.92, 11.52]], "top_of_the_easiest_route_A": [[2.7, 5.97, 0.09], [1.38, 4.05, 0.1], [4.01, 4.06, 0.12], [-1.51, 4.12, 0.16], [4.1, 9.95, 0.28], [7.93, 6.08, 0.41], [1.2, 1.73, 1.26], [6.46, 7.84, 1.29], [1.62, 7.74, 1.3], [4.0, 7.81, 1.36], [-0.06, 3.63, 1.92], [2.58, 9.78, 1.99], [3.99, 5.5, 23.76], [6.82, 5.53, 23.78], [1.36, 5.6, 23.8], [-1.44, 5.64, 23.81], [2.78, 9.78, 24.13], [-0.1, 3.77, 24.14], [6.92, 7.82, 24.72], [3.88, 7.79, 24.83], [2.76, 2.06, 25.24], [10.78, 11.99, 0.09], [9.46, 10.07, 0.1], [12.09, 10.08, 0.12], [6.57, 10.14, 0.16], [12.18, 15.97, 0.28], [16.01, 12.1, 0.41], [9.27, 7.75, 1.26], [14.54, 13.86, 1.29], [9.7, 13.76, 1.3], [12.08, 13.83, 1.36], [8.02, 9.65, 1.92], [10.65, 15.8, 1.99], [12.07, 11.52, 23.76], [14.9, 11.56, 23.78], [9.44, 11.62, 23.8], [6.64, 11.66, 23.81], [10.86, 15.8, 24.13], [7.97, 9.79, 24.14], [15.0, 13.84, 24.72], [11.96, 13.81, 24.83], [10.84, 8.08, 25.24], [3.98, 5.64, 2.29], [1.36, 5.44, 2.31], [-1.4, 5.47, 2.36], [6.72, 5.48, 2.42], [0.0, 7.23, 3.01], [5.45, 7.24, 3.22], [4.02, 9.01, 3.6], [1.34, 3.01, 3.64], [4.0, 3.03, 3.69], [-1.33, 3.02, 3.72], [2.65, 4.87, 4.15], [5.4, 10.86, 4.19], [1.32, 6.63, 4.83], [-1.32, 6.61, 4.83], [4.03, 6.6, 4.87], [6.76, 6.6, 4.9], [2.67, 8.4, 5.48], [0.06, 2.39, 5.48], [4.01, 4.22, 5.99], [4.04, 10.21, 5.98], [1.36, 4.22, 6.0], [-1.33, 4.2, 6.0], [0.0, 5.99, 6.64], [5.38, 5.96, 6.67], [6.74, 7.75, 7.24], [1.38, 1.77, 7.24], [4.03, 7.76, 7.27], [1.35, 7.78, 7.28], [5.4, 9.58, 7.74], [2.69, 3.61, 7.78], [-1.33, 5.36, 8.44], [1.32, 5.37, 8.45], [6.72, 5.32, 8.47], [4.06, 5.35, 8.5], [0.0, 1.1, 8.96], [2.69, 7.13, 9.08], [6.74, 8.94, 9.54], [1.32, 2.96, 9.56], [4.04, 8.98, 9.6], [1.34, 9.0, 9.63], [-0.02, 4.74, 10.28], [5.41, 4.72, 10.26], [1.38, 6.53, 10.9], [-1.44, 6.54, 10.91], [4.02, 6.45, 10.94], [6.76, 6.47, 10.92], [2.58, 2.24, 11.27], [5.41, 8.33, 11.24], [-1.76, 4.3, 11.81], [1.58, 4.24, 11.96], [2.62, 9.98, 12.37], [2.72, 6.08, 12.99], [4.01, 8.0, 12.99], [1.38, 7.98, 12.99], [6.75, 8.04, 13.03], [1.31, 2.06, 13.19], [-2.74, 6.21, 13.08], [4.17, 10.3, 14.16], [-0.68, 3.69, 14.19], [3.84, 4.28, 14.18], [1.51, 4.19, 14.25], [5.4, 8.43, 14.83], [2.88, 2.23, 14.88], [1.43, 6.38, 15.16], [4.03, 6.58, 15.19], [6.79, 6.59, 15.2], [-1.35, 6.54, 15.25], [5.42, 4.81, 15.87], [-0.06, 4.78, 16.05], [1.42, 3.01, 16.49], [4.03, 9.04, 16.54], [1.38, 9.01, 16.58], [6.71, 9.02, 16.62], [2.73, 7.16, 17.02], [-0.0, 1.18, 17.11], [4.08, 5.41, 17.69], [6.71, 5.43, 17.7], [1.35, 5.43, 17.73], [-1.37, 5.43, 17.75], [2.72, 3.64, 18.36], [5.33, 9.66, 18.39], [1.37, 7.81, 18.86], [1.36, 1.84, 18.89], [4.02, 7.81, 18.88], [6.72, 7.83, 18.87], [5.38, 6.05, 19.51], [0.0, 6.07, 19.53], [-1.36, 4.28, 20.12], [4.02, 10.28, 20.15], [1.35, 4.27, 20.15], [4.03, 4.25, 20.16], [-0.02, 2.45, 20.64], [2.68, 8.43, 20.65], [6.71, 6.68, 21.3], [4.04, 6.66, 21.31], [-1.34, 6.72, 21.33], [1.31, 6.69, 21.36], [5.38, 10.95, 21.91], [2.68, 4.9, 21.95], [-1.37, 3.1, 22.41], [4.05, 9.08, 22.43], [1.31, 3.09, 22.52], [4.04, 3.05, 22.51], [5.38, 7.29, 23.11], [-0.04, 7.33, 23.13], [12.06, 11.66, 2.29], [9.44, 11.47, 2.3], [6.68, 11.49, 2.36], [14.8, 11.5, 2.42], [8.09, 13.25, 3.01], [13.53, 13.26, 3.22], [12.09, 15.04, 3.6], [9.41, 9.03, 3.64], [12.08, 9.05, 3.69], [6.75, 9.04, 3.73], [10.73, 10.89, 4.14], [13.48, 16.88, 4.2], [9.4, 12.65, 4.83], [6.76, 12.63, 4.83], [12.1, 12.62, 4.86], [14.84, 12.62, 4.89], [10.75, 14.43, 5.49], [8.13, 8.4, 5.5], [12.09, 10.24, 5.98], [12.12, 16.23, 5.99], [9.45, 10.24, 5.99], [6.75, 10.22, 6.0], [8.1, 12.01, 6.63], [13.45, 11.99, 6.66], [14.81, 13.79, 7.21], [9.44, 7.78, 7.27], [12.11, 13.79, 7.28], [9.43, 13.82, 7.29], [13.48, 15.61, 7.76], [10.78, 9.62, 7.76], [6.75, 11.37, 8.41], [9.42, 11.4, 8.43], [14.8, 11.34, 8.43], [12.13, 11.38, 8.48], [8.07, 7.12, 9.04], [10.77, 13.17, 9.08], [14.84, 14.96, 9.53], [9.41, 8.98, 9.55], [12.14, 14.98, 9.63], [9.4, 15.02, 9.65], [8.08, 10.75, 10.23], [13.48, 10.76, 10.25], [9.46, 12.55, 10.89], [6.63, 12.52, 10.83], [12.08, 12.47, 10.94], [14.88, 12.46, 10.8], [10.69, 8.29, 11.25], [13.56, 14.3, 11.28], [6.48, 10.29, 11.84], [9.57, 10.26, 11.96], [10.72, 15.97, 12.36], [10.77, 12.06, 12.96], [12.08, 13.99, 12.99], [9.46, 13.98, 12.99], [14.95, 13.74, 13.0], [9.42, 8.1, 13.16], [5.6, 11.95, 13.46], [12.34, 16.38, 14.07], [7.05, 10.2, 14.16], [11.85, 10.31, 14.18], [9.46, 10.22, 14.22], [13.56, 14.44, 14.77], [10.92, 8.27, 14.87], [9.51, 12.38, 15.17], [12.11, 12.62, 15.18], [14.88, 12.57, 15.28], [6.8, 12.59, 15.37], [13.45, 10.85, 15.9], [8.04, 10.79, 16.12], [9.47, 9.01, 16.48], [12.15, 15.06, 16.5], [9.5, 15.05, 16.58], [14.79, 15.04, 16.63], [10.83, 13.2, 17.02], [8.07, 7.2, 17.06], [12.14, 11.43, 17.72], [14.78, 11.45, 17.72], [9.46, 11.46, 17.76], [6.71, 11.45, 17.78], [10.8, 9.65, 18.37], [13.42, 15.68, 18.38], [9.45, 13.84, 18.86], [9.42, 7.85, 18.86], [12.1, 13.84, 18.88], [14.8, 13.86, 18.9], [13.45, 12.07, 19.52], [8.09, 12.1, 19.55], [6.72, 10.31, 20.12], [12.1, 16.31, 20.14], [9.43, 10.28, 20.15], [12.11, 10.27, 20.17], [8.06, 8.47, 20.63], [10.76, 14.46, 20.64], [14.8, 12.7, 21.31], [12.12, 12.68, 21.31], [6.74, 12.74, 21.34], [9.4, 12.72, 21.37], [13.46, 16.97, 21.9], [10.76, 10.92, 21.95], [6.71, 9.12, 22.41], [12.13, 15.1, 22.43], [9.39, 9.11, 22.51], [12.12, 9.07, 22.51], [13.46, 13.31, 23.11], [8.04, 13.35, 23.14], [-0.93, 4.8, 13.1]]}, "run_times": ["search for forms and paths on the learned potential PET-MAD (253 atoms): 26,899 s on 16 vCPUs (AMD EPYC).", "r²SCAN relaxations of forms, paths and saddles in the DFT code, 44 runs (253 atoms): 70 to 3,988 s each on 16 vCPUs (AMD EPYC, AMD EPYC 9755, Intel Xeon, Intel Xeon 6975P-C, Intel Xeon Platinum 8259CL, Intel Xeon Platinum 8488C).", "search for forms and paths on the learned potential PET-MAD, 10 runs (97 to 253 atoms): 3 to 1,044 s each on 8 vCPUs (AMD EPYC, Intel Xeon).", "r²SCAN single point, with a search for lower electronic states, in the DFT code, 19 runs (252 to 253 atoms): 58 to 77 s each on one H100.", "PBEsol stresses of the perfect crystal, for its lattice, in the DFT code (3 atoms): 6 s on 16 vCPUs (AMD EPYC).", "PBEsol single point, with a search for lower electronic states, in the DFT code, 4 runs (252 to 253 atoms): 35 to 41 s each on one H100.", "RPBE stresses of the perfect crystal, for its lattice, in the DFT code (3 atoms): 6 s on 16 vCPUs (AMD EPYC).", "RPBE single point, with a search for lower electronic states, in the DFT code, 4 runs (252 to 253 atoms): 36 to 45 s each on one H100.", "r²SCAN relaxations of forms, paths and saddles in the DFT code, 4 runs (97 atoms): 136 to 993 s each on 8 vCPUs (AMD EPYC).", "r²SCAN single point, with a search for lower electronic states, in the DFT code, 5 runs (96 to 97 atoms): 412 to 1,308 s each on 8 vCPUs (AMD EPYC, AMD EPYC 9755, Intel Xeon).", "PBEsol single point, with a search for lower electronic states, in the DFT code, 4 runs (96 to 97 atoms): 225 to 415 s each on 8 vCPUs (AMD EPYC, Intel Xeon).", "RPBE single point, with a search for lower electronic states, in the DFT code, 4 runs (96 to 97 atoms): 290 to 588 s each on 8 vCPUs (AMD EPYC, Intel Xeon)."]}